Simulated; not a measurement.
{"series": "Adsorption of Si2Cl6 on rutile SnO₂(110)", "what_changes": "how the surface is ended", "about": "These values are gathered from the members' own records, and the series may have further members that aren't given here. A pair of members is compared in the methods that have both. The methods disagree on it if two put it in opposite orders, each by more than any stated margin, and it's otherwise too close to tell if one is within that margin. Signs are counted likewise. A percentage is null where the mean size is within the margin. Agreement between methods doesn't show that they're right.", "quantities": [{"quantity": "adsorption energy, in eV", "methods_and_checks": ["Plane-wave PAW DFT, with one adsorbate in a periodic slab's cell. A learned potential proposed the poses, r²SCAN+rVV10 relaxed the best, and the other functionals took its lowest structure, which they relaxed again on metals and left as it was elsewhere, so another form may be lower in them. Each value is for the lowest structure found in which the adsorbate stays whole, counted from the clean slab and the free adsorbate, and is negative for binding. A member that reacted in every start, or in effect in its lowest structure, is missing. Reactions weren't searched for and no barrier was calculated, so a member with no remark on a lower product may be only metastable too. Members can also differ in their cell, as each one's coverage shows, and unlike surfaces in their slab's thickness and in how fully they're ended."], "members": [{"member": "bare rutile SnO₂(110)", "note": "0.8 per nm²; Cl partly bonded to the surface's Sn at 2.85 Å; the search also met a lower product of a reaction, at -5.22 eV in r²SCAN+rVV10; that product may have a partly filled band, so its energy may depend more than usual on the coverage; its class is unchecked against measurements; its own record has a doubt", "r²SCAN+rVV10": -1.04, "rev-vdW-DF2": -0.8, "RPBE-D3": -0.68, "HSE06-D3": -1.19, "ωB97M-V": -1.14}, {"member": "fluorinated rutile SnO₂(110), with 4.7 terminal F and 4.7 bridging F per nm²", "note": "0.8 per nm²; no bond to the surface; the search also met a lower product of a reaction, at -2.26 eV in r²SCAN+rVV10; that product may have a partly filled band, so its energy may depend more than usual on the coverage; its class is unchecked against measurements; its own record has a doubt", "r²SCAN+rVV10": -0.64, "rev-vdW-DF2": -0.48, "RPBE-D3": -0.42, "HSE06-D3": -0.73, "ωB97M-V": -0.68}, {"member": "hydroxylated rutile SnO₂(110), with 4.7 terminal OH and 4.7 bridging OH per nm²", "note": "0.8 per nm²; hydrogen-bonded; the search also met a lower product of a reaction, at -3.31 eV in r²SCAN+rVV10; that product may have a partly filled band, so its energy may depend more than usual on the coverage; its class is unchecked against measurements; its own record has a doubt", "r²SCAN+rVV10": -0.63, "rev-vdW-DF2": -0.47, "RPBE-D3": -0.51, "HSE06-D3": -0.75, "ωB97M-V": -0.7}], "agreement": {"margin": 0.05, "all methods": {"on_each_member's_sign": {"agree": 3, "disagree": 0}, "on_each_pair's_order": {"agree": 2, "disagree": 0, "too_close_to_tell": 1}}, "rev-vdW-DF2 against r²SCAN+rVV10": {"on_each_member's_sign": {"agree": 3, "disagree": 0}, "on_each_pair's_order": {"agree": 2, "disagree": 0, "too_close_to_tell": 1}, "mean_difference": 0.187, "mean_absolute_difference_as_percent_of_the_mean_size": 24.2, "mean_absolute_difference_in_changes_between_members_as_percent_of_their_mean_size": 19.5}, "RPBE-D3 against r²SCAN+rVV10": {"on_each_member's_sign": {"agree": 3, "disagree": 0}, "on_each_pair's_order": {"agree": 2, "disagree": 0, "too_close_to_tell": 1}, "mean_difference": 0.233, "mean_absolute_difference_as_percent_of_the_mean_size": 30.3, "mean_absolute_difference_in_changes_between_members_as_percent_of_their_mean_size": 58.5}, "HSE06-D3 against r²SCAN+rVV10": {"on_each_member's_sign": {"agree": 3, "disagree": 0}, "on_each_pair's_order": {"agree": 2, "disagree": 0, "too_close_to_tell": 1}, "mean_difference": -0.12, "mean_absolute_difference_as_percent_of_the_mean_size": 15.6, "mean_absolute_difference_in_changes_between_members_as_percent_of_their_mean_size": 14.6}, "ωB97M-V against r²SCAN+rVV10": {"on_each_member's_sign": {"agree": 3, "disagree": 0}, "on_each_pair's_order": {"agree": 2, "disagree": 0, "too_close_to_tell": 1}, "mean_difference": -0.07, "mean_absolute_difference_as_percent_of_the_mean_size": 9.1, "mean_absolute_difference_in_changes_between_members_as_percent_of_their_mean_size": 14.6}}}]}